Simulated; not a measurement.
{"film": "amorphous In–Ga–Zn oxide (In:Ga:Zn = 1:4:1)", "defect": "one F in place of an O", "series": "F atoms in place of O in amorphous In–Ga–Zn oxide (In:Ga:Zn = 1:4:1), from site to site", "method": "Plane-wave PAW DFT in our DFT code, at the one k-point (¼, ¼, ¼) and at the film's own fixed lattice. r²SCAN found the structures, with the middle of a smooth cutoff at 330 eV in the searches and then at 540 eV. HSE06, DD-PBE0 and HISS are single points at those structures, at 510 eV. DD-PBE0 has 1/ε∞ = 0.294 of exact exchange, by the film's calculated ε∞, and HISS is a double range-separated hybrid. An even number of electrons was relaxed without spin, and then tested for a lower magnetic state in r²SCAN, but not in the hybrids. \"HSE06, relaxed\" is no single point, but has each structure converged again in HSE06. At each charge DFT relaxed starting structures about the site. Where a first round of those gave a form of the wanted sort, with an even number of electrons, a learned potential proposed more. The lowest form of that sort was taken, which needn't be the lowest in the cell. Where hops were searched, it then settled, step by step, into any lower minimum that it reaches with its charge kept, either over less than 0.2 eV or, if that minimum is no hop away, by a way no higher than its lowest hop. The film wasn't annealed about it. At +1 it's the ion F⁻ at the chosen O's site, or within 2.5 Å of it. At −1, r²SCAN searched for a form that traps two further electrons on metals, of which one lies within 4.2 Å of that site or of the ion. Where there is none, or the level (+1/−1) lies over the conduction edge, it's a shallow donor as far as this search shows, and any such trap is at most metastable. Its starts had the ion at or beside its site, so that form and level are for an ion that has had no time to diffuse away. Parting into a neutral vacancy and a distant ion is often lower, and is estimated apart, where both were calculated. That adds the vacancy's formation energy to that of the added ion that is its cell's lowest in r²SCAN, with no interaction or barrier. Charge 0 wasn't searched, since all three traps of one electron that we tested gave it to the band in a larger cell. A hop moves the defect by over 1.5 Å, or changes which anions are bonded to each other. It keeps its charge all the way, and in r²SCAN has a barrier back of at least 0.15 eV. Ways on which the charge leaves for a band weren't aimed at, and don't count. A move of under 2.5 Å counts only if the ion both loses a metal and gains one. Changing places with an O was hardly searched. A hop may only cross the void that it's in, and leaving that can take several times as much, so the lowest doesn't show how mobile it is. Its hops were aimed at places between the film's atoms. Most leave its own site vacant, though an O may move in. Those by way of a second vacancy, which may be far lower, weren't searched. A hop's barrier is r²SCAN's highest saddle over the start, with no zero-point energy or correction for images. Where it has several, those within 0.1 eV of that one were tested too, and some lower ones, as where its prefactor is large. Its rate adds the waiting time over any of them that lengthens the wait by a quarter or more in some method. An untested one may still be the slowest. A rate is along that one way, and counts no time in any minimum but the start. A hop's end may fall further. A single hop may be undone, so these aren't the activation energies of diffusion. Climbing-image nudged elastic bands (NEBs) ran towards the likeliest neighbouring minima. A saddle was sought at each hump, and any that converged was relaxed down both sides, until saddles, or NEBs with no hump, joined the two ends, or a few rounds had run. The lowest hops found are given, with each sort of end in turn. Rates are from harmonic transition-state theory with quantum modes and no thermal expansion, times Skodje and Truhlar's tunnelling factor for a parabolic barrier. A prefactor is one saddle's rate divided by exp(−barrier/kT), so it includes the zero-point energy, which the barrier leaves out. Every method's rate has r²SCAN's prefactor, in which any other mode within 15 cm⁻¹ of zero counts as 15. The modes are the whole cell's, at the lower cutoff. Structures and charges are r²SCAN's. A way that was still unjoined after a few rounds of NEBs was dropped, unless those put it under every joined hop, in which case more were run. In, Ga and Zn count as bonded to O, F or N within 2.65, 2.35 and 2.5 Å, and to Cl within 0.35 more. Two anions are bonded within 2.1 Å, or 2.3 with Cl. A metal's count of O leaves out an added O₂. Its bond to O is broken or made if it passes that length by 0.15 Å on both sides.", "film's_making": "The film is modelled by 8 cubic, periodic and stoichiometric cells of 174 atoms, with no surface and no hydrogen of their own. A learned potential cooled each from a melt, at 10 K/ps from 1,900 to 700 K, at no pressure. r²SCAN relaxed the cells to zero pressure, though a cube keeps a shear stress of about 1 GPa, and aged them: it put a vacancy (neutral, and +2) or a proton at each O, or a hydride beside each metal atom, relaxed, undid that and relaxed again, and kept any form that was over 0.04 eV lower with no O–O or metal–metal bond. A wider search can still find lower ones. A sputtered or ALD film isn't made so, and its structure may differ.", "known_errors": "At 14 sites of seven such defects in two compositions, r²SCAN's search was repeated with about twice the starts and paths. Two, of F and Cl in an O's place, found lower starts and hadn't ended. Of the others' 14 lowest barriers, eight stayed within 0.05 eV, and six fell, by 3 to 23%, so a lower hop is often missed. Converged again in cells four times as large, in r²SCAN at the lower cutoff, 13 barriers moved by 0.06 eV (root mean square; 4% of their mean), and one of them by about 20%. Another, which moves 26 atoms, didn't converge there. At the same structures, 94 r²SCAN barriers, none of them O₂'s, differed in VASP by 0.05 eV (root mean square; 4% of their mean), and the oxide ion's by 9%. Against the RPA at the same structures, 131 barriers of F, Cl, N₂ and the oxide ion differed by 8% in r²SCAN, 4% in HSE06, 5% in DD-PBE0 and 14% in HISS (root mean squares, over their mean of 1.3 eV). These defects' prefactors weren't tested, and nor was the harmonic approximation.", "lab_check": "We know of no measured barrier or rate that is surely this defect's, so these values are unchecked.", "cell": {"atoms": "In12 Ga48 Zn12 O102", "side_Å": 12.91, "film's_density_g/cm³": 5.53}, "site": "cell 1, site 95 (Ga3), an O that was chosen at random, apart from its cell's others", "charges": [{"charge": "+1", "start": {"it_is": "a fluoride ion", "its_anions": [{"atom": "F", "its_metals_(and_how_many_O_each_has)": "Ga at 1.86 Å (3 O), Ga at 2.09 Å (5 O), Ga at 2.22 Å (4 O)", "Bader_charge_e": -0.8}]}, "search": "18 relaxations at neighbouring places, 20 NEBs and 19 saddles, some of which may be the same", "hops": [{"hop": "F moves to another place", "its_move_Å": 3.96, "its_metals": {"kept": "none", "lost": "Ga3", "gained": "InZn"}, "from_its_site_at_the_start_and_the_end_Å": [0.2, 3.9], "an_O_ends_within_1_Å_of_where_it_was": true, "saddles_on_the_way": 2, "film's_change": {"furthest_move": "F by 3.96 Å", "move_over_0.5_Å": "1 F, 4 O and 1 Zn", "bonds_broken": "1 Ga–O and 4 Zn–O", "bonds_made": "3 Ga–O and 3 Zn–O"}, "saddle": {"its_unstable_mode_moves_most": "F", "its_anions": [{"atom": "F", "its_metals_(and_how_many_O_each_has)": "Ga at 1.89 Å (3 O), In at 2.18 Å (5 O)", "Bader_charge_e": -0.78}], "atoms_within_3.5_Å_of_the_moving_F_xyz": "F 0.00 0.00 0.00; Ga -0.20 1.57 -1.04; In -0.53 -1.52 1.47; O 0.08 2.33 0.68; O 1.90 -0.89 1.27; O -0.74 -2.39 -0.45; O -1.78 0.95 -1.62; O 0.89 -0.63 -2.43; Ga 2.84 0.01 -0.08; Ga 0.61 -2.26 -1.64; Zn -2.83 1.04 0.03; O 2.61 1.92 -0.44; O -2.36 1.46 1.88; Ga 1.81 2.75 1.04", "imaginary_wavenumber_cm⁻¹": 108}, "end": {"it_is": "a fluoride ion", "its_anions": [{"atom": "F", "its_metals_(and_how_many_O_each_has)": "In at 2.03 Å (5 O), Zn at 2.05 Å (4 O)", "Bader_charge_e": -0.78}]}, "end_over_the_start_eV": {"r²SCAN": 1.14, "HSE06": 1.17, "DD-PBE0": 1.18, "HISS": 1.28, "HSE06, relaxed": 1.18}, "barrier_eV": {"r²SCAN": 2.31, "HSE06": 2.35, "DD-PBE0": 2.36, "HISS": 2.45, "HSE06, relaxed": 2.36}, "barrier's_range_across_methods": {"eV": 0.14, "percent_of_their_mean": 6}, "zero-point_change_eV": 0.0, "rates": {"100 °C": {"prefactor_THz": 2.4, "log10_of_the_rate_per_second": {"r²SCAN": -18.9, "HSE06": -19.4, "DD-PBE0": -19.5, "HISS": -20.8, "HSE06, relaxed": -19.5}, "range_in_decades": 1.9}, "250 °C": {"prefactor_THz": 2.3, "log10_of_the_rate_per_second": {"r²SCAN": -9.9, "HSE06": -10.3, "DD-PBE0": -10.4, "HISS": -11.3, "HSE06, relaxed": -10.4}, "range_in_decades": 1.4}, "400 °C": {"prefactor_THz": 2.3, "log10_of_the_rate_per_second": {"r²SCAN": -5.0, "HSE06": -5.2, "DD-PBE0": -5.3, "HISS": -6.0, "HSE06, relaxed": -5.3}, "range_in_decades": 1.1}}}], "barriers_of_the_other_hops_that_were_found,_in_r²SCAN_at_the_lower_cutoff_eV": [2.58, 2.7, 2.96], "notes": ["r²SCAN's search also met a minimum 0.55 eV under the start, with the defect 2.7 Å away and 4 of the atoms moved by over 0.5 Å."]}], "note_on_the_runs": "A run of rough relaxations has up to four, with the time of all and the steps of the longest.", "run_times": ["rough r²SCAN relaxations of a search, in our DFT code, 5 runs (174 atoms): 432 to 3,187 s each on 4 vCPUs (AMD EPYC, Intel Xeon).", "rough r²SCAN bands, with their saddles and descents, in our DFT code, 20 runs (174 atoms): 531 to 8,708 s each on 4 vCPUs (AMD EPYC, AMD EPYC 9755, Intel Xeon).", "r²SCAN saddle search and single point, in our DFT code (174 atoms): 366 s on 8 vCPUs (AMD EPYC 9755).", "single points in HSE06, DD-PBE0, HISS, with the search for lower states, in our DFT code, 2 runs (174 atoms): 39 to 64 s each on one H100.", "HSE06 saddle search and single point, in our DFT code (174 atoms): 30 s on one H100.", "r²SCAN relaxation and single point, in our DFT code (174 atoms): 412 s on 8 vCPUs (Intel Xeon).", "HSE06 relaxation and single point, in our DFT code (174 atoms): 26 s on one H100.", "the whole cell's rough r²SCAN force constants, by finite differences, in our DFT code, 2 runs (174 atoms): 227 to 236 s each on one H100."]}